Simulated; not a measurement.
{"formula": "Fe4Co8AlSi3", "space_group": "R-3m", "property": "orbital make-up of the electronic states", "method": {"name": "r²SCAN, with Löwdin's projections of the states", "program": "our DFT code", "known_error": "In our tests on 61 crystals, our DFT code and VASP agreed within 0.05 eV on a centre and 1 point on a share nine times in ten, but another choice of orbitals often changes a share by 10 to 60% of itself, and typically moves a centre by 0.1 eV, or by 0.3 for an early metal's d and 0.7 for a metal's p."}, "notes": ["Our DFT code projects the states on free atoms' orbitals, made orthogonal by Löwdin's method, and our own script averages over energy, so counts and shares are approximate.", "A shell's centre is the mean energy of the middle 80% of its filled states, over all its element's atoms, and its marks are the means around their 10% and 90% points. Its count includes its share of the bonds, so a formally empty shell has one too.", "Energies are from the Fermi level, and states are counted down to −12 eV, or −17 for Al 3p and Si 3p. A shell may have gaps between its marks, so its centre is a mean and needn't be a level. Weight in a distant band can pull a mark far out, and the centre too.", "Densities of states are of both spins, and are converged to about 5%, except beside narrow peaks and in dips. Those at the Fermi level are averaged over about 0.1 eV, so beside a steep edge they take in its tail.", "The rest of the states lies in shells that aren't named, such as most elements' outer s, or in no orbital, as between the atoms. Most metals' empty p shells aren't projected on, so their neighbours' counts and shares take in part of that weight.", "The remaining notes are on the crystal's structure and ground state.", "r²SCAN can give a metal moments that are too large, or that the real one lacks, and can choose the wrong order."], "values": {"filled_shells": {"Fe 3d": {"electrons_per_atom": 6.6, "centre_eV": -3.83, "lower_mark_eV": -5.9, "upper_mark_eV": -2.1}, "Co 3d": {"electrons_per_atom": 7.9, "centre_eV": -2.78, "lower_mark_eV": -5.1, "upper_mark_eV": -1.3}, "Al 3p": {"electrons_per_atom": 2.7, "centre_eV": -4.23, "lower_mark_eV": -7.3, "upper_mark_eV": -1.4}, "Si 3p": {"electrons_per_atom": 3.3, "centre_eV": -5.08, "lower_mark_eV": -7.4, "upper_mark_eV": -1.7}}, "states_at_the_fermi_level_per_eV_per_atom": 0.15, "mean_states_per_eV_per_atom_in_ranges_from_the_fermi_level": {"−1.5 to 0 eV": 0.53, "−0.3 to 0 eV": 0.16, "0 to 0.3 eV": 0.16, "0 to 1.5 eV": 0.93}, "shares_at_the_fermi_level_percent": {"Co 3d": 35, "Si 3p": 24, "Fe 3d": 10, "Al 3p": 8, "the rest": 23}, "states_at_the_fermi_level_per_eV_per_atom_of_its_element": {"Fe 3d": 0.061, "Co 3d": 0.11, "Al 3p": 0.18, "Si 3p": 0.19}}, "structure": {"cell": {"a": 3.97, "c": 38.879}, "sites": [["Fe", "6c", 0, 0, 0.1253], ["Fe", "6c", 0, 0, 0.375], ["Co", "6c", 0, 0, 0.0641], ["Co", "6c", 0, 0, 0.1875], ["Co", "6c", 0, 0, 0.3113], ["Co", "6c", 0, 0, 0.438], ["Al", "3a", 0, 0, 0], ["Si", "3b", 0, 0, 0.5], ["Si", "6c", 0, 0, 0.2499]], "relaxed_in": "r²SCAN", "starting_structure": "a guess, made by putting other elements into another crystal's structure, and relaxing or resizing it with learned potentials"}, "ground_state": {"method": "r²SCAN", "program": "our DFT code", "energy_above_hull_meV_per_atom": 0, "magnetic_order": "ferromagnetic"}, "notes_on_the_results": {"notes": ["Within 1.5 eV of the Fermi level the density of states, per eV and atom and averaged over about 0.1 eV, is highest (1.69) at +0.90 eV. Within 1.5 eV of the Fermi level it is lowest (0.15) at +0.05 eV."]}, "run_times": {"this_property": ["Our DFT code, r²SCAN single point with density of states (16 atoms, 10×10×10 k-mesh, 19×19×19 k-mesh for the density of states, spin-polarised): 3.9 min on 16 vCPUs (AMD EPYC)."]}}